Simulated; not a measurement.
{"formula": "Ca4Pd4Sn3", "space_group": "C2/c", "property": "orbital make-up of the electronic states", "method": {"name": "r²SCAN, with Löwdin's projections of the states", "program": "our DFT code", "known_error": "In our tests on 61 crystals, our DFT code and VASP agreed within 0.05 eV on a centre and 1 point on a share nine times in ten, but another choice of orbitals often changes a share by 10 to 60% of itself, and typically moves a centre by 0.1 eV, or by 0.3 for an early metal's d and 0.7 for a metal's p."}, "notes": ["Our DFT code projects the states on free atoms' orbitals, made orthogonal by Löwdin's method, and our own script averages over energy, so counts and shares are approximate.", "A shell's centre is the mean energy of the middle 80% of its filled states, over all its element's atoms, and its marks are the means around their 10% and 90% points. Its count includes its share of the bonds, so a formally empty shell has one too.", "Energies are from the Fermi level, and states are counted down to −12 eV, or −17 for Sn 5s and Sn 5p. A shell may have gaps between its marks, so its centre is a mean and needn't be a level. Weight in a distant band can pull a mark far out, and the centre too.", "Densities of states are of both spins, and are converged to about 5%, except beside narrow peaks and in dips. Those at the Fermi level are averaged over about 0.1 eV, so beside a steep edge they take in its tail.", "The rest of the states lies in shells that aren't named, such as most elements' outer s, or in no orbital, as between the atoms. Most metals' empty p shells aren't projected on, so their neighbours' counts and shares take in part of that weight.", "The empty d shell of Ca is projected on for the shares, and not for the counts.", "The d shell of Ca is wide enough to take in part of the neighbours' states, so its weight at the Fermi level can be too high.", "These states are calculated without spin–orbit coupling, which would split Sn 5p."], "structure": {"cell": {"a": 22.021, "b": 5.923, "c": 8.332, "beta": 110.06}, "sites": [["Ca", "8f", 0.0646, 0.1539, 0.1658], ["Ca", "8f", 0.172, 0.3876, 0.9003], ["Pd", "8f", 0.0612, 0.372, 0.5156], ["Pd", "8f", 0.2224, 0.1488, 0.319], ["Sn", "4e", 0, 0.658, 0.25], ["Sn", "8f", 0.1676, 0.1179, 0.5576]], "relaxed_in": "r²SCAN", "starting_structure": "a guess, made by putting other elements into another crystal's structure, and relaxing or resizing it with learned potentials"}, "values": {"filled_shells": {"Pd 4d": {"electrons_per_atom": 9.5, "centre_eV": -3.12, "lower_mark_eV": -4.1, "upper_mark_eV": -2.2}, "Sn 5s": {"electrons_per_atom": 1.5, "centre_eV": -7.62, "lower_mark_eV": -8.6, "upper_mark_eV": -2.8}, "Sn 5p": {"electrons_per_atom": 3.5, "centre_eV": -2.42, "lower_mark_eV": -4.5, "upper_mark_eV": -0.4}}, "states_at_the_fermi_level_per_eV_per_atom": 0.37, "mean_states_per_eV_per_atom_in_ranges_from_the_fermi_level": {"−1.5 to 0 eV": 0.46, "−0.3 to 0 eV": 0.37, "0 to 0.3 eV": 0.38, "0 to 1.5 eV": 0.41}, "shares_at_the_fermi_level_percent": {"Sn 5p": 41, "Ca 3d": 25, "Pd 4d": 19, "Sn 5s": 2, "the rest": 13}, "states_at_the_fermi_level_per_eV_per_atom_of_its_element": {"Ca 3d": 0.25, "Pd 4d": 0.19, "Sn 5s": 0.028, "Sn 5p": 0.56}}, "ground_state": {"method": "r²SCAN", "program": "our DFT code", "energy_above_hull_meV_per_atom": 0, "magnetic_order": "none"}, "notes_on_the_results": {"notes": ["Within 1.5 eV of the Fermi level the density of states, per eV and atom and averaged over about 0.1 eV, is highest (0.74) at the upper end of that range. Within 1.5 eV of the Fermi level it is lowest (0.35) at +1.10 eV."]}, "run_times": {"this_property": ["Our DFT code, r²SCAN single point with density of states, 2 runs (22 atoms, 180 k-points, 1,296-point k-mesh for the density of states): 8.9 to 15 min each on 16 vCPUs (Intel Xeon).", "Of these, the runs added for the analysis of the shells (methods run: r²SCAN) used 3.9 vCPU-hours.", "Of these, the runs added for the analysis of the Fermi level (methods run: r²SCAN) used 2.4 vCPU-hours.", "A calculation may also rest on runs that weren't added for it."]}}